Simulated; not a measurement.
{"material": "Pmmn Ag₃Sn(100) on Pmc2₁ AlGaN₂(010) [wurtzite (10-10)]", "family": "metals on semiconductors and insulators", "design": {"substrate": "AlGaN2", "film": "Ag3Sn", "fit": 1}, "method": "One abrupt interface between two stoichiometric slabs in vacuum, at 0 K, with the film strained to the substrate. Indices are on the axes of each space group's standard setting. Each crystal was relaxed beforehand in r²SCAN+rVV10 in VASP. The learned potential PET-MAD ranked its faces and endings, and with D3 chose the arrangement, and but for magnetic metals and some other magnets set the film's thinning and inner displacements and each slab's far face, which DFT holds as they are. r²SCAN+rVV10 in our DFT code (PAW, 480 eV, dipole correction) relaxed up to 6 Å on each side of the interface, and the same atoms of each slab alone, for up to three pairs of endings. The values are those of the pair with the highest work of separation less the cost of its two cuts, which is the potential's less what the bare slabs gain in DFT. Band edges are those of the unstrained bulk crystals in HSE06, plus any spin–orbit shift from r²SCAN in VASP, lined up by the atoms' potentials in each slab's middle, and followed to the interface along any field there.", "check_against_measurements": {"summary": "The barriers were compared with published measurements on 249 pairs, whatever face was measured and with a pair's two barriers related by its measured gap, and were 0.45 eV off for electrons and 0.53 for holes (root mean square), with the largest misses on wide gaps. Their differences between two substrates under one metal beat predicting none, though for electrons only narrowly without the gaps of over 5 eV, but those between two metals on one substrate didn't: they were 0.44 eV off against 0.38, though 70% of those measured at 0.2 eV or more had the right sign. The works were compared with those of 62 pairs, mostly from liquid drops on ceramics or glass and then raised by 28% (the median by which the solid metals' calculated surface energies exceed their liquids' measured surface tensions), and were 0.76 J/m² too high on average, most of all on nitrides, SiC and diamond, and their differences were worse than predicting none (1.04 against 0.54 J/m²). The dipole is unchecked. Where two metals' barriers were calculated to differ by 0.65 eV or more, the measured difference was typically a third of that, so a ranking of metals is the calculation's, and may not hold in real contacts. The 25 electron barriers that were calculated at 0.6 eV or less, with 1.5 eV or more for holes, were 0.5 eV too low on average. About a fifth of the library was added after this comparison: most of its magnets, ordered alloys and semimetals, every crystal of over 24 atoms, and those with Pr, Nd or a noble gas. Eleven electron barriers with those metals, seven of them Cr's, were then 0.77 eV off, or 0.43 without Cr on BN, which was 2.2 eV too low. Three more were stopped unfinished.", "properties": {"electron barrier": {"bar": "missed, with an error in a change of substrate of 0.63 eV, against a bar of 0.40 and 1.31 for predicting no change", "least_change_taken_as_resolved": "0.65 eV"}, "hole barrier": {"bar": "missed, with an error in a change of substrate of 0.80 eV, against a bar of 0.40 and 1.71 for predicting no change", "least_change_taken_as_resolved": "0.8 eV"}}, "failed": {"a barrier's change between two metals on one substrate": "an error of 0.44 eV, against a bar of 0.40 and 0.38 for predicting no change", "work of separation": "an error in a change of 1.04 J/m², against a bar of 0.45 and 0.54 for predicting no change"}}, "warnings": ["AlGaN₂ is a small ordered cell, which stands for a crystal whose mixed atoms are usually disordered. Its gap and band edges may differ from a random one's by a few tenths of an eV.", "Nothing tests whether the two crystals would react, or whether this interface could be grown. Other faces, endings or oxygen contents can give very different values."], "caution": "Some of these results are doubtful; see the notes after them.", "substrate": {"formula": "AlGaN2", "space_group": "Pmc2_1", "lattice_lengths_A": [3.141, 5.435, 5.088], "face": "(010)", "cells_in_the_ending": 1, "outer_planes_before_relaxing": "GaN, AlN at 0.9 Å, AlN at 2.7 Å", "hse06_gap_eV": 4.39, "r2scan_rvv10_gap_without_spin_orbit_coupling_eV": 3.55, "spin_orbit_coupling_included": true, "bare_ionisation_energy_eV": 6.84, "bare_electron_affinity_eV": 2.45}, "film": {"formula": "Ag3Sn", "space_group": "Pmmn", "lattice_lengths_A": [4.764, 6.022, 5.165], "face": "(100)", "cells_in_the_ending": 1, "outer_planes_before_relaxing": "Ag₃Sn, Ag₃Sn at 2.4 Å", "note": "The lattice lengths are the unstrained crystal's, and the bare levels the strained film's.", "bare_work_function_eV": 4.51}, "fit": "1 cell of Ag₃Sn(100) on 2 of AlGaN₂(010), with [001] along [001], in 32.0 Å² and 84 atoms; the film is strained by +4.3% and −1.5% in the plane and −1.2% along its normal", "values": {"electron_barrier_eV": 2.14, "hole_barrier_eV": 2.25, "work_of_separation_J_per_m2": 1.58, "shortest_distance_across_A": 2.18, "interface_dipole_eV": -0.09}, "standard_errors": {}, "definitions": {"electron_barrier_eV": "The substrate's conduction edge less the Fermi level.", "hole_barrier_eV": "The Fermi level less the substrate's valence edge.", "work_of_separation_J_per_m2": "The energy to part the interface into two relaxed slabs, with the film still strained.", "shortest_distance_across_A": "The shortest distance between an atom of the substrate and one of the film.", "interface_dipole_eV": "How far joining raises the film's levels against the substrate's, from where a common vacuum level puts them."}, "search": ["the learned potential PET-MAD, with D3's dispersion, relaxed 32 placings, and has a work of separation of 1.76 J/m² for this one", "AlGaN₂ ends, before relaxing and in one cell of its face, in GaN, AlN at 0.9 Å, AlN at 2.7 Å", "Ag₃Sn ends, before relaxing and in one cell of its face, in Ag₃Sn, Ag₃Sn at 2.4 Å", "AlGaN₂'s indices are on its ordered cell's axes, and its (010) is the (10-10) face of its parent wurtzite"], "other_endings": [], "bonding": "shortest distance across 2.18 Å (Sn–N, the film's atom first); contacts within 1.17 times their covalent radii and 0.7 Å of both atoms' shortest: Sn–N 3.1 per nm² at 2.18 Å, Ag–N 3.1 per nm² at 2.29 Å, Ag–Ga 12.5 per nm² at 2.82–2.84 Å", "structure": {"cell_A": [[0.0, 5.088, 0.0], [-6.283, 0.0, 0.0], [0.0, 0.0, 44.8]], "symbols": "Ga N Al N N Al N Ga Ga N Al N N Al N Ga Ga N Al N N Al N Ga Ga N Al N N Al N Ga Ga N Al N N Al N Ga Ga N Al N N Al N Ga Ga N Al N N Al N Ga Ga N Al N N Al N Ga Ag Ag Ag Sn Ag Ag Ag Sn Ag Ag Ag Sn Ag Ag Ag Sn Ag Ag Ag Sn", "substrate_atoms": 64, "positions_from_the_learned_potential_A": [[-3.14, 0.17, 6.76], [-3.14, 1.96, 6.55], [-1.57, 2.53, 7.31], [-1.57, 4.42, 7.42], [-1.57, 1.89, 9.15], [-1.57, 0.01, 9.24], [-3.14, 4.5, 10.06], [-3.14, 2.53, 10.08], [-3.14, 0.0, 11.92], [-3.14, 1.96, 11.95], [-1.57, 2.54, 12.82], [-1.57, 4.43, 12.86], [-1.57, 1.89, 14.59], [-1.57, 0.0, 14.62], [-3.14, 4.51, 15.5], [-3.14, 2.55, 15.52], [-3.14, 0.0, 17.36], [-3.14, 1.96, 17.38], [-1.57, 2.54, 18.26], [-1.57, 4.43, 18.29], [-1.57, 1.89, 20.02], [-1.57, 0.0, 20.06], [-3.14, 4.51, 20.93], [-3.14, 2.55, 20.96], [-3.14, 0.0, 22.78], [-3.14, 1.96, 22.82], [-1.57, 2.56, 23.67], [-1.57, 4.44, 23.72], [-1.57, 1.88, 25.46], [-1.59, 5.08, 25.49], [-3.14, 4.49, 26.3], [-3.14, 2.59, 26.34], [-0.0, 0.17, 6.76], [-6.28, 1.96, 6.55], [-4.71, 2.53, 7.31], [-4.71, 4.42, 7.42], [-4.71, 1.89, 9.15], [-4.71, 0.01, 9.24], [-0.0, 4.5, 10.06], [-0.0, 2.53, 10.08], [0.0, 0.0, 11.92], [0.0, 1.96, 11.95], [-4.71, 2.54, 12.82], [-4.71, 4.43, 12.86], [-4.71, 1.89, 14.59], [-4.71, 0.0, 14.62], [0.0, 4.51, 15.5], [0.0, 2.55, 15.52], [0.0, 0.0, 17.36], [0.0, 1.96, 17.38], [-4.71, 2.54, 18.26], [-4.71, 4.43, 18.29], [-4.71, 1.89, 20.02], [-4.71, 0.0, 20.06], [0.0, 4.51, 20.93], [0.0, 2.55, 20.96], [-0.0, 0.0, 22.78], [-0.0, 1.96, 22.82], [-4.71, 2.56, 23.67], [-4.72, 4.44, 23.72], [-4.72, 1.88, 25.46], [-4.7, 5.08, 25.49], [-0.0, 4.5, 26.32], [-6.28, 2.55, 26.37], [-3.14, 4.78, 37.96], [-1.52, 2.2, 37.98], [-4.76, 2.2, 37.98], [-6.28, 4.78, 38.25], [-6.28, 3.01, 35.66], [-1.5, 0.43, 35.68], [-4.77, 0.43, 35.68], [-3.14, 2.93, 35.68], [-3.13, 4.75, 33.31], [-1.57, 2.18, 33.31], [-4.71, 2.17, 33.31], [-6.28, 4.76, 33.31], [-6.28, 2.97, 31.02], [-1.59, 0.42, 30.94], [-4.68, 0.43, 30.95], [-3.14, 2.97, 30.97], [-3.14, 4.87, 28.54], [-1.56, 2.26, 28.7], [-4.71, 2.26, 28.7], [-6.27, 4.9, 28.45]], "relaxed_positions_A": [[-3.14, 0.17, 6.76], [-3.14, 1.96, 6.55], [-1.57, 2.53, 7.31], [-1.57, 4.42, 7.42], [-1.57, 1.89, 9.15], [-1.57, 0.01, 9.24], [-3.14, 4.5, 10.06], [-3.14, 2.53, 10.08], [-3.14, 0.0, 11.92], [-3.14, 1.96, 11.95], [-1.57, 2.54, 12.82], [-1.57, 4.43, 12.86], [-1.57, 1.89, 14.59], [-1.57, 0.0, 14.62], [-3.14, 4.51, 15.5], [-3.14, 2.55, 15.52], [-3.14, 0.0, 17.36], [-3.14, 1.96, 17.38], [-1.57, 2.54, 18.26], [-1.57, 4.43, 18.29], [-1.57, 1.89, 20.02], [-1.57, 0.0, 20.06], [-3.14, 4.51, 20.93], [-3.14, 2.55, 20.96], [-3.14, 0.0, 22.79], [-3.14, 1.96, 22.82], [-1.57, 2.55, 23.68], [-1.57, 4.44, 23.71], [-1.57, 1.88, 25.46], [-1.59, 5.08, 25.49], [-3.14, 4.47, 26.29], [-3.14, 2.57, 26.39], [-0.0, 0.17, 6.76], [-6.28, 1.96, 6.55], [-4.71, 2.53, 7.31], [-4.71, 4.42, 7.42], [-4.71, 1.89, 9.15], [-4.71, 0.01, 9.24], [-0.0, 4.5, 10.06], [-0.0, 2.53, 10.08], [0.0, 0.0, 11.92], [0.0, 1.96, 11.95], [-4.71, 2.54, 12.82], [-4.71, 4.43, 12.86], [-4.71, 1.89, 14.59], [-4.71, 0.0, 14.62], [0.0, 4.51, 15.5], [0.0, 2.55, 15.52], [0.0, 0.0, 17.36], [0.0, 1.96, 17.38], [-4.71, 2.54, 18.26], [-4.71, 4.43, 18.29], [-4.71, 1.89, 20.02], [-4.71, 0.0, 20.06], [0.0, 4.51, 20.93], [0.0, 2.55, 20.96], [0.0, 0.0, 22.78], [0.0, 1.96, 22.82], [-4.71, 2.55, 23.68], [-4.72, 4.44, 23.71], [-4.71, 1.88, 25.46], [-4.69, 5.08, 25.49], [0.0, 4.49, 26.32], [-6.28, 2.54, 26.39], [-3.14, 4.76, 38.04], [-1.52, 2.18, 38.06], [-4.76, 2.18, 38.06], [-6.28, 4.76, 38.33], [-6.28, 2.99, 35.74], [-1.5, 0.41, 35.76], [-4.78, 0.4, 35.76], [-3.14, 2.9, 35.76], [-3.13, 4.72, 33.39], [-1.57, 2.15, 33.39], [-4.71, 2.14, 33.39], [-6.28, 4.74, 33.39], [-6.28, 2.93, 31.11], [-1.59, 0.39, 30.98], [-4.69, 0.39, 30.98], [-3.14, 2.93, 31.03], [-3.14, 4.88, 28.54], [-1.55, 2.29, 28.73], [-4.73, 2.28, 28.73], [-6.28, 4.91, 28.46]], "largest_force_eV_per_A": 0.067}, "notes_on_the_results": {"known_limit": "Under AlGaN₂(010), the ordered cell's planes have unlike shares of its two mixed elements, where a random alloy's are alike. So the bare levels and the values there belong to that ordering and ending, and needn't be the alloy's. Against measurements of liquid metals on crystals with a gap, this method's works of separation did worse than predicting no change. They are those of ideal, clean faces, and can be many times the measured ones, above all on diamond, SiC and nitrides. "}, "run_times": ["structure search with the learned potential PET-MAD and D3 (84 atoms): 194 s on 16 vCPUs (AMD EPYC).", "r²SCAN+rVV10 potentials and edges of a bulk crystal in our DFT code (8 atoms): 5 s on 16 vCPUs (AMD EPYC).", "HSE06 band edges of a bulk crystal in our DFT code (8 atoms): 7 s on 16 vCPUs (AMD EPYC).", "r²SCAN+rVV10 relaxation of a slab in our DFT code, 3 runs (20 to 84 atoms): 24 to 219 s each on 16 vCPUs (AMD EPYC, Intel Xeon).", "r²SCAN+rVV10 single point of a slab in our DFT code, 3 runs (20 to 84 atoms): 15 to 253 s each on 16 vCPUs (AMD EPYC, Intel Xeon)."]}